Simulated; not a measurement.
{"series": "Adsorption of the compounds MO2Cl2 on hydroxylated α-Al₂O₃(0001), with 15.3 bridging OH per nm²", "what_changes": "the central atom M", "about": "These values are gathered from the members' own records, and the series may have further members that aren't given here. A pair of members is compared in the methods that have both. The methods disagree on it if two put it in opposite orders, each by more than any stated margin, and it's otherwise too close to tell if one is within that margin. Signs are counted likewise. A percentage is null where the mean size is within the margin. Agreement between methods doesn't show that they're right.", "quantities": [{"quantity": "adsorption energy, in eV", "methods_and_checks": ["Plane-wave PAW DFT, with one adsorbate in a periodic slab's cell. A learned potential proposed the poses, r²SCAN+rVV10 relaxed the best, and the other functionals took its lowest structure, which they relaxed again on metals and left as it was elsewhere, so another form may be lower in them. Each value is for the lowest structure found in which the adsorbate stays whole, counted from the clean slab and the free adsorbate, and is negative for binding. A member that reacted in every start, or in effect in its lowest structure, is missing. Reactions weren't searched for and no barrier was calculated, so a member with no remark on a lower product may be only metastable too. Members can also differ in their cell, as each one's coverage shows, and unlike surfaces in their slab's thickness and in how fully they're ended."], "members": [{"member": "SO2Cl2", "note": "0.7 per nm²; hydrogen-bonded; its class is unchecked against measurements", "r²SCAN+rVV10": -0.5, "rev-vdW-DF2": -0.42, "RPBE-D3": -0.5, "HSE06-D3": -0.57, "ωB97M-V": -0.54}, {"member": "CrO2Cl2", "note": "0.7 per nm²; hydrogen-bonded; its class is unchecked against measurements; its own record has a doubt", "r²SCAN+rVV10": -0.54, "rev-vdW-DF2": -0.47, "RPBE-D3": -0.62, "HSE06-D3": -0.57}, {"member": "WO2Cl2", "note": "0.7 per nm²; W bonded to the surface's O at 2.11 Å, hydrogen-bonded, with 1 Al–O bond of the slab opened; its class is unchecked against measurements", "r²SCAN+rVV10": -1.22, "rev-vdW-DF2": -1.04, "RPBE-D3": -1.1, "HSE06-D3": -1.41, "ωB97M-V": -1.21}], "agreement": {"margin": 0.05, "all methods": {"on_each_member's_sign": {"agree": 3, "disagree": 0}, "on_each_pair's_order": {"agree": 2, "disagree": 0, "too_close_to_tell": 1}}, "rev-vdW-DF2 against r²SCAN+rVV10": {"on_each_member's_sign": {"agree": 3, "disagree": 0}, "on_each_pair's_order": {"agree": 2, "disagree": 0, "too_close_to_tell": 1}, "mean_difference": 0.11, "mean_absolute_difference_as_percent_of_the_mean_size": 14.6, "mean_absolute_difference_in_changes_between_members_as_percent_of_their_mean_size": 15.3}, "RPBE-D3 against r²SCAN+rVV10": {"on_each_member's_sign": {"agree": 3, "disagree": 0}, "on_each_pair's_order": {"agree": 2, "disagree": 0, "too_close_to_tell": 1}, "mean_difference": 0.0133, "mean_absolute_difference_as_percent_of_the_mean_size": 8.8, "mean_absolute_difference_in_changes_between_members_as_percent_of_their_mean_size": 27.8}, "HSE06-D3 against r²SCAN+rVV10": {"on_each_member's_sign": {"agree": 3, "disagree": 0}, "on_each_pair's_order": {"agree": 2, "disagree": 0, "too_close_to_tell": 1}, "mean_difference": -0.0967, "mean_absolute_difference_as_percent_of_the_mean_size": 12.8, "mean_absolute_difference_in_changes_between_members_as_percent_of_their_mean_size": 22.2}, "ωB97M-V against r²SCAN+rVV10": {"on_each_member's_sign": {"agree": 2, "disagree": 0}, "on_each_pair's_order": {"agree": 1, "disagree": 0}, "mean_difference": -0.015, "mean_absolute_difference_as_percent_of_the_mean_size": 2.9, "mean_absolute_difference_in_changes_between_members_as_percent_of_their_mean_size": 6.9}}}]}